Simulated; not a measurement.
{"series": "Selective deposition: Ru(tmm)(CO)₃ [tricarbonyl(trimethylenemethane)ruthenium] on a layer of CF₃COOH [trifluoroacetic acid] on each surface", "what_changes": "the surface", "about": "These values are gathered from the members' own records, and the series may have further members that aren't given here. A pair of members is compared in the methods that have both. The methods disagree on it if two put it in opposite orders, each by more than any stated margin, and it's otherwise too close to tell if one is within that margin. Signs are counted likewise. A percentage is null where the mean size is within the margin. Agreement between methods doesn't show that they're right.", "quantities": [{"quantity": "the whole precursor's adsorption energy on the full layer, in eV", "methods_and_checks": ["Plane-wave PAW DFT on slabs in the DFT code. Learned potentials proposed the structures, r²SCAN+rVV10 converged them, and any other method is a single point on those. Energies have no zero-point terms. Each member has the fastest of its searched reactions, by transition-state theory at 250 °C and 10 Pa, so the sort can change along the series. A product can fall back until its by-product leaves, or until a further step uses it up, which is assumed to take a second. An H atom that splits off an arriving molecule on a metal is assumed not to return. The layer is one packing in a small periodic cell, on an ideal slab, and a missing molecule repeats in every cell. A real layer has a range of gaps, and boundaries and dirt, and can spread aside to make room. A co-reactant can also change it, as by hydrolysing a silane's remaining ligands. So these numbers don't say whether a real film grows. No barrier in a layer has been checked against a measurement. Forty cases on layers were searched again, from another seed and with twice the effort. In r²SCAN+rVV10, 76 bound states moved by 0.06 eV on average (5% of the binding), and three were lower by 0.2 to 0.9 eV. 126 reactions' tops moved by 0.15 eV (13% of their mean distance from the gas's level): 12 were lower by 0.2 to 1.3 eV, and 14 higher by 0.2 to 1.0. So the fastest rate at 250 °C moved over a hundredfold on 17 of 75 faces. Both searches share their potentials and their rules for sites, and can miss the same path. These are calculated steps on ideal slabs, and no forecast of whether or where a film grows, even where the methods agree. A rule that we built on such steps called 22 of 50 published cases of selective deposition rightly (44%), where always saying “no selectivity” gets 25."], "members": [{"member": "amorphous SiO₂ with 4.1 OH per nm²", "r²SCAN+rVV10": -0.64, "rev-vdW-DF2": -0.5, "optB88-vdW": -0.77, "HSE06-D3(BJ)": -0.52, "ωB97M-V": -0.62}, {"member": "amorphous Si₃N₄ with 4.3 NH₂ and 4.3 NH per nm²", "r²SCAN+rVV10": -0.61, "rev-vdW-DF2": -0.41, "optB88-vdW": -0.74, "HSE06-D3(BJ)": -0.44, "ωB97M-V": -0.59}, {"member": "bare Cu(111)", "r²SCAN+rVV10": -0.34, "rev-vdW-DF2": -0.26, "optB88-vdW": -0.44}, {"member": "bare Ru(0001)", "r²SCAN+rVV10": -0.36, "rev-vdW-DF2": -0.27, "optB88-vdW": -0.45}]}, {"quantity": "the energy of the fastest reaction's top on the full layer, from the reactants, in eV", "methods_and_checks": ["Plane-wave PAW DFT on slabs in the DFT code. Learned potentials proposed the structures, r²SCAN+rVV10 converged them, and any other method is a single point on those. Energies have no zero-point terms. Each member has the fastest of its searched reactions, by transition-state theory at 250 °C and 10 Pa, so the sort can change along the series. A product can fall back until its by-product leaves, or until a further step uses it up, which is assumed to take a second. An H atom that splits off an arriving molecule on a metal is assumed not to return. The layer is one packing in a small periodic cell, on an ideal slab, and a missing molecule repeats in every cell. A real layer has a range of gaps, and boundaries and dirt, and can spread aside to make room. A co-reactant can also change it, as by hydrolysing a silane's remaining ligands. So these numbers don't say whether a real film grows. No barrier in a layer has been checked against a measurement. Forty cases on layers were searched again, from another seed and with twice the effort. In r²SCAN+rVV10, 76 bound states moved by 0.06 eV on average (5% of the binding), and three were lower by 0.2 to 0.9 eV. 126 reactions' tops moved by 0.15 eV (13% of their mean distance from the gas's level): 12 were lower by 0.2 to 1.3 eV, and 14 higher by 0.2 to 1.0. So the fastest rate at 250 °C moved over a hundredfold on 17 of 75 faces. Both searches share their potentials and their rules for sites, and can miss the same path. These are calculated steps on ideal slabs, and no forecast of whether or where a film grows, even where the methods agree. A rule that we built on such steps called 22 of 50 published cases of selective deposition rightly (44%), where always saying “no selectivity” gets 25."], "members": [{"member": "amorphous SiO₂ with 4.1 OH per nm²", "note": "[C₂F₃O₂]* + Ru(tmm)(CO)₃ → [C₂F₃O₂]Ru(tmm)(CO)₂* + CO, where the inhibitor's group is in square brackets.", "r²SCAN+rVV10": 1.36, "rev-vdW-DF2": 1.39, "optB88-vdW": 1.05, "HSE06-D3(BJ)": 1.4, "ωB97M-V": 1.17}, {"member": "amorphous Si₃N₄ with 4.3 NH₂ and 4.3 NH per nm²", "note": "[C₂F₃O₂]* + Ru(tmm)(CO)₃ → [C₂F₃O₂]Ru(tmm)(CO)₂* + CO, where the inhibitor's group is in square brackets.", "r²SCAN+rVV10": 1.21, "rev-vdW-DF2": 1.38, "optB88-vdW": 0.97, "HSE06-D3(BJ)": 1.37, "ωB97M-V": 1.02}, {"member": "bare Cu(111)", "note": "[C₂F₃O₂]* + Ru(tmm)(CO)₃ → [C₂F₃O₂]Ru(tmm)(CO)₂* + CO, where the inhibitor's group is in square brackets.", "r²SCAN+rVV10": 2.43, "rev-vdW-DF2": 2.59, "optB88-vdW": 2.07}, {"member": "bare Ru(0001)", "note": "[C₂F₃O₂]* + Ru(tmm)(CO)₃ → [C₂F₃O₂]Ru(tmm)(CO)₂* + CO, where the inhibitor's group is in square brackets.", "r²SCAN+rVV10": 2.73, "rev-vdW-DF2": 3.05, "optB88-vdW": 2.57}]}, {"quantity": "the whole precursor's adsorption energy on the layer with one molecule missing, in eV", "methods_and_checks": ["Plane-wave PAW DFT on slabs in the DFT code. Learned potentials proposed the structures, r²SCAN+rVV10 converged them, and any other method is a single point on those. Energies have no zero-point terms. Each member has the fastest of its searched reactions, by transition-state theory at 250 °C and 10 Pa, so the sort can change along the series. A product can fall back until its by-product leaves, or until a further step uses it up, which is assumed to take a second. An H atom that splits off an arriving molecule on a metal is assumed not to return. The layer is one packing in a small periodic cell, on an ideal slab, and a missing molecule repeats in every cell. A real layer has a range of gaps, and boundaries and dirt, and can spread aside to make room. A co-reactant can also change it, as by hydrolysing a silane's remaining ligands. So these numbers don't say whether a real film grows. No barrier in a layer has been checked against a measurement. Forty cases on layers were searched again, from another seed and with twice the effort. In r²SCAN+rVV10, 76 bound states moved by 0.06 eV on average (5% of the binding), and three were lower by 0.2 to 0.9 eV. 126 reactions' tops moved by 0.15 eV (13% of their mean distance from the gas's level): 12 were lower by 0.2 to 1.3 eV, and 14 higher by 0.2 to 1.0. So the fastest rate at 250 °C moved over a hundredfold on 17 of 75 faces. Both searches share their potentials and their rules for sites, and can miss the same path. These are calculated steps on ideal slabs, and no forecast of whether or where a film grows, even where the methods agree. A rule that we built on such steps called 22 of 50 published cases of selective deposition rightly (44%), where always saying “no selectivity” gets 25."], "members": [{"member": "amorphous SiO₂ with 4.1 OH per nm²", "r²SCAN+rVV10": -0.65, "rev-vdW-DF2": -0.53, "optB88-vdW": -0.8, "HSE06-D3(BJ)": -0.6, "ωB97M-V": -0.67}, {"member": "amorphous Si₃N₄ with 4.3 NH₂ and 4.3 NH per nm²", "r²SCAN+rVV10": -0.77, "rev-vdW-DF2": -0.6, "optB88-vdW": -0.92, "HSE06-D3(BJ)": -0.66, "ωB97M-V": -0.78}, {"member": "bare Cu(111)", "r²SCAN+rVV10": -0.67, "rev-vdW-DF2": -0.53, "optB88-vdW": -0.85}, {"member": "bare Ru(0001)", "r²SCAN+rVV10": -0.35, "rev-vdW-DF2": -0.25, "optB88-vdW": -0.44}]}, {"quantity": "the energy of the fastest reaction's top on the layer with one molecule missing, from the reactants, in eV", "methods_and_checks": ["Plane-wave PAW DFT on slabs in the DFT code. Learned potentials proposed the structures, r²SCAN+rVV10 converged them, and any other method is a single point on those. Energies have no zero-point terms. Each member has the fastest of its searched reactions, by transition-state theory at 250 °C and 10 Pa, so the sort can change along the series. A product can fall back until its by-product leaves, or until a further step uses it up, which is assumed to take a second. An H atom that splits off an arriving molecule on a metal is assumed not to return. The layer is one packing in a small periodic cell, on an ideal slab, and a missing molecule repeats in every cell. A real layer has a range of gaps, and boundaries and dirt, and can spread aside to make room. A co-reactant can also change it, as by hydrolysing a silane's remaining ligands. So these numbers don't say whether a real film grows. No barrier in a layer has been checked against a measurement. Forty cases on layers were searched again, from another seed and with twice the effort. In r²SCAN+rVV10, 76 bound states moved by 0.06 eV on average (5% of the binding), and three were lower by 0.2 to 0.9 eV. 126 reactions' tops moved by 0.15 eV (13% of their mean distance from the gas's level): 12 were lower by 0.2 to 1.3 eV, and 14 higher by 0.2 to 1.0. So the fastest rate at 250 °C moved over a hundredfold on 17 of 75 faces. Both searches share their potentials and their rules for sites, and can miss the same path. These are calculated steps on ideal slabs, and no forecast of whether or where a film grows, even where the methods agree. A rule that we built on such steps called 22 of 50 published cases of selective deposition rightly (44%), where always saying “no selectivity” gets 25."], "members": [{"member": "amorphous SiO₂ with 4.1 OH per nm²", "note": "[C₂F₃O₂]* + Ru(tmm)(CO)₃ → [C₂F₃O₂]Ru(tmm)(CO)₂* + CO, where the inhibitor's group is in square brackets.", "rev-vdW-DF2": 1.32, "optB88-vdW": 0.9, "HSE06-D3(BJ)": 1.23, "ωB97M-V": 0.94}, {"member": "amorphous Si₃N₄ with 4.3 NH₂ and 4.3 NH per nm²", "note": "[C₂F₃O₂]* + Ru(tmm)(CO)₃ → [C₂F₃O₂]Ru(tmm)(CO)₂* + CO, where the inhibitor's group is in square brackets.", "r²SCAN+rVV10": 1.13, "rev-vdW-DF2": 1.26, "optB88-vdW": 0.89, "HSE06-D3(BJ)": 1.2, "ωB97M-V": 0.95}, {"member": "bare Cu(111)", "note": "[C₂F₃O₂]* + Ru(tmm)(CO)₃ → [C₂F₃O₂]Ru(tmm)(CO)₂* + CO, where the inhibitor's group is in square brackets. It rises to its products."}, {"member": "bare Ru(0001)", "note": "Ru(tmm)(CO)₃ → C₇H₅O₃Ru* + H*, by C–H scission. Its top is a constrained structure, and no saddle. Somewhere on its path inhibitors have moved across the face, with no barrier calculated for that.", "r²SCAN+rVV10": 1.56, "rev-vdW-DF2": 2.24, "optB88-vdW": 1.83}]}]}